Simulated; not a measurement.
{"reaction": "InHCl2 + AlH3 → InH2Cl + AlH2Cl", "what": "Exchange of ligands in the gas: Cl on In changes places with H on the Al of AlH3.", "about": "One reaction of two uncharged molecules in the gas. The first is a precursor for atomic layer or chemical vapour deposition, a fragment of one or the product of its earlier exchanges, and the other a co-reactant, etchant, by-product or radical that it may meet. Such reactions run where doses overlap, and are only analogues of those on a surface. The reaction was listed by rule, so the same pair may react faster in another way, and its molecules may never have been made. Each is taken as a monomer, though some, such as BH3 and many of Al's, dimerise. Formulas show which atoms are joined, and no multiple bonds.", "method": {"program": "PySCF 2.15.1, in Gaussian basis sets with density fitting. Elements beyond Kr have scalar-relativistic core potentials, and lighter ones no relativity.", "search": "The learned potential OrbMol-v2 searched each molecule's shapes, conformers and spins. It sought the path from random guesses with the bonds half made, and by drawing the free molecules together, and followed each saddle down on both sides. Isomers of one complex are taken to interconvert freely.", "structures": "The lowest few forms of each molecule and the lowest path's saddles were relaxed in ωB97X-D3(BJ), in def2-TZVP with def2-SVP on C and H. So were that path's intermediates, and the reactants' complex and the deepest one where the potential binds them by over 34 kJ/mol, in one whole spin. That functional also gave the harmonic vibrations (by finite differences), the dipoles, the Mayer bond orders and the Hirshfeld charges, whose free atoms are spherical, spin-restricted Hartree–Fock ones.", "energies": "Single points on those structures in def2-TZVPD, with no counterpoise correction. ωB97M-V is the main method, and each molecule has the spin that is lowest in it. Open shells are unrestricted, and so is a singlet saddle, pair's complex or molecule with a partly filled d shell, where ωB97X-D3(BJ) finds that lower. Those states were tested for stability only in that functional, from which the others start. The d⁰ molecules of Cr, Ru and Os were tested too, unless a doubt says otherwise, but are taken as open shells only where all four functionals prefer that by 8 kJ/mol or more, since exact exchange favours it. Other singlet molecules are restricted and untested. r²SCAN has no exact exchange, and usually puts barriers too low. Spin–orbit coupling is left out, but for the levels of free O, OH and halogen atoms, which are from separate first-order PBE0 runs in our DFT code.", "CCSD(T)": "On restricted Hartree–Fock orbitals with a frozen core, in def2-TZVPP, plus MP2's change on going to def2-QZVPP. It isn't extrapolated to a complete basis. Transition metals' outer s and p shells, and the d shells of Ga to Br and In to I, are correlated in these valence bases with no counterpoise correction, which overbinds their saddles and complexes (by up to 26 kJ/mol, or 39%, in a few tests in MP2).", "thermal_terms": "Ideal gases at 1 bar, of rigid rotors with unscaled harmonic vibrations, each in one conformer. The entropy of modes under about 100 cm⁻¹ is damped by Grimme's formula. All the methods share these terms.", "rates": "Transition-state theory from the free reactants over each saddle, with Eckart's tunnelling. That is in series with their meeting, as hard spheres 5 Å across, and with the products' parting, by detailed balance with such a meeting (or for a single product, with its falling apart at kT/h). They're forward rates, in the limit of high pressure, with any complex in a steady state. An error of 10 kJ/mol changes one eightfold at 300 °C. The shared entropies' error can be tenfold too, and isn't in the spread."}, "known_errors": ["Against measurements on small molecules, ωB97M-V missed three of our five marks. Its reaction enthalpies are off by 7 kJ/mol on average (8%) in 27 cases with no transition metal, which passed, and by 20 (24%) in 14 with one, which missed. Its 16 rates of abstraction are off threefold on average, which passed. Its 12 other rates are off twentyfold, and their changes between like cases by 106%, which missed. The worst are its only two of transition metals: Ti(NMe2)4 with NH3 is ten million times too slow, for no known reason, and Fe(CO)4 with H2, which changes spin, 20,000 times too fast. Its 20 activation energies are off by 7 kJ/mol (42%), which missed. In that order CCSD(T), which lacks that Ti case, is off by 6%, 16%, elevenfold, eightfold and 21%. Four more cases have no calculated rate. Nearly all the rates are of silanes and germanes, and none is of Mo, W, Ru, Rh or Ir, nor of an exchange between centres, a silylation, an addition to an oxo or a transfer of O.", "In 47 random cases with a rate, most of them small, a separate search from other random starts gave one over ten times higher in 1 (2%), by 300,000 times, and over ten times lower in 2.", "DFT refines only the potential's lowest saddle for a stage, unless that fails. "], "molecules": {"InHCl2": {"spin": "singlet", "reacting_bonds": ["In–Cl 2.30 Å, order 1.02"], "charges_e": ["In +0.62"], "dipole_D": 2.61, "symmetry_number": 2}, "AlH3": {"spin": "singlet", "reacting_bonds": ["Al–H 1.59 Å, order 0.95"], "charges_e": ["Al +0.49"], "dipole_D": 0.0, "symmetry_number": 6}, "InH2Cl": {"spin": "singlet", "reacting_bonds": ["In–H 1.70 Å, order 0.95"], "charges_e": ["In +0.55"], "dipole_D": 2.86, "symmetry_number": 2}, "AlH2Cl": {"spin": "singlet", "reacting_bonds": ["Al–Cl 2.10 Å, order 1.18"], "charges_e": ["Al +0.52"], "dipole_D": 1.3, "symmetry_number": 2}}, "reaction_enthalpy_at_298_K_kJ_mol": {"ωB97M-V": -57.4, "PW6B95-D3(BJ)": -55.0, "PBE0-D3(BJ)": -56.0, "r²SCAN-D4": -58.4, "CCSD(T)": -54.2, "range": "4.2 kJ/mol, 7% of their mean size", "signs": "agree"}, "of_which_zero_point_kJ_mol": 2.0, "reaction_entropy_at_298_K_J_mol_K": 9.8, "ωB97M-V_reaction_free_energy_at_1_bar_kJ_mol": {"100 °C": -61.2, "200 °C": -62.4, "300 °C": -63.6, "400 °C": -64.8}, "paths": [{"whole_spin": "singlet", "tries": 64, "path": "The lowest found. A lower one may exist.", "stages": [{"no_barrier": "On the potential the free reactants can fall together into the products' complex with no barrier. ωB97X-D3(BJ) single points at 24 places on that approach, from +0 to -168 kJ/mol over those molecules in their lowest spins, show none over 4 kJ/mol, though one between two of them wouldn't show, and that functional and basis tend to bind more than ωB97M-V does."}], "lowest_complexes_found": [{"what": "the products' complex", "enthalpy_over_the_free_reactants_at_298_K_kJ_mol": {"ωB97M-V": -191.4, "PW6B95-D3(BJ)": -193.0, "PBE0-D3(BJ)": -196.8, "r²SCAN-D4": -202.9, "range": "11.5 kJ/mol, 6% of their mean size", "signs": "agree"}, "entropy_at_298_K_J_mol_K": -141.4, "parting": ["In–Cl 4.16 Å, order 0.00", "Al–H 3.98 Å, order 0.00"], "forming": ["In–H 1.70 Å, order 0.96", "Al–Cl 2.10 Å, order 1.16"], "other_bonds_between_the_two": ["In–Al 2.97 Å, order 0.19", "In–H 1.90 Å, order 0.41", "Cl–Al 2.23 Å, order 0.78"], "charge_on_the_first_reactants_atoms_e": 0.01}, {"what": "the reactants' complex", "enthalpy_over_the_free_reactants_at_298_K_kJ_mol": {"ωB97M-V": -73.8, "PW6B95-D3(BJ)": -80.5, "PBE0-D3(BJ)": -84.6, "r²SCAN-D4": -85.8, "range": "12.0 kJ/mol, 15% of their mean size", "signs": "agree"}, "entropy_at_298_K_J_mol_K": -149.4, "parting": ["In–Cl 2.30 Å, order 1.02", "Al–H 1.76 Å, order 0.52"], "forming": ["In–H 1.90 Å, order 0.42", "Al–Cl 4.33 Å, order 0.00"], "other_bonds_between_the_two": ["In–Al 2.71 Å, order 0.34", "H–Al 1.77 Å, order 0.51"], "charge_on_the_first_reactants_atoms_e": -0.01}]}], "rates": {"no_saddle": "The methods enter only by the reaction's free energy, so their agreement says nothing of the rate's error.", "°C": [100, 200, 300, 400], "log10_rate_constant_cm3_per_molecule_and_s": {"hard spheres": [-9.4, -9.3, -9.3, -9.2]}, "ωB97M-V_log10_chance_per_collision": [0.0, 0.0, 0.0, 0.0], "ωB97M-V_limited_at_300_°C_by": "the reactants' meeting, so this is only a ceiling, and the need to line up can make the real rate far lower"}, "doubts": ["Some of these results are doubtful; see the notes after them."], "notes_on_the_results": {"doubts": ["At 100 °C and 1 bar a complex's free energy in ωB97M-V is 77 kJ/mol under both the free reactants' and the products'. So once collisions have cooled it the pair can be held there, and the products may come far more slowly than this rate, which counts only free reactants."]}, "run_times": ["search over shapes, conformers and spins, with the learned potential OrbMol-v2, 4 runs (4 atoms): 9 to 15 s each on 4 vCPUs (AMD EPYC, Intel Xeon).", "ωB97X-D3(BJ) relaxations and vibrations, and single points in four functionals, in PySCF, 4 runs (4 atoms): 15 to 68 s each on 4 vCPUs (AMD EPYC, Intel Xeon).", "search for a reaction's path, with the learned potential OrbMol-v2 (8 atoms): 128 s on 16 vCPUs (AMD EPYC).", "ωB97X-D3(BJ) single points along a path, in PySCF (8 atoms): 212 s on 8 vCPUs (Intel Xeon).", "ωB97X-D3(BJ) relaxation of a complex, its vibrations, and single points in four functionals, in PySCF, 2 runs (8 atoms): 348 to 349 s each on 8 vCPUs (Intel Xeon).", "CCSD(T) in a triple-zeta basis, and MP2 in that and a quadruple-zeta one, in PySCF, 4 runs (4 atoms): 7 to 58 s each on 4 vCPUs (AMD EPYC, Intel Xeon)."]}